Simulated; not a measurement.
{"material": "Fm-3m SrSe(100) on P6₃/mmc Li₃As(0001)", "family": "junctions of semiconductors and insulators", "design": {"substrate": "Li3As", "film": "SrSe", "fit": 1}, "method": "One abrupt interface between two stoichiometric slabs in vacuum, at 0 K, with the film strained to the substrate. Indices are on the axes of each space group's standard setting. Each crystal was relaxed beforehand in r²SCAN+rVV10 in VASP. The learned potential PET-MAD ranked its faces and endings, and with D3 chose the arrangement, and but for magnetic metals and some other magnets set the film's thinning and inner displacements and each slab's far face, which DFT holds as they are. r²SCAN+rVV10 in our DFT code (PAW, 480 eV, dipole correction) relaxed up to 6 Å on each side of the interface, and the same atoms of each slab alone, for up to three pairs of endings. The values are those of the pair with the highest work of separation less the cost of its two cuts, which is the potential's less what the bare slabs gain in DFT. Band edges are those of the unstrained bulk crystals in HSE06, plus any spin–orbit shift from r²SCAN in VASP, lined up by the atoms' potentials in each slab's middle, and followed to the interface along any field there.", "check_against_measurements": {"summary": "The valence offsets were compared with published measurements on 103 pairs, whatever face was measured, and the conduction offsets on 40, many of them derived from measured gaps. They were 0.91 and 0.93 eV off (root mean square). Half of the valence offsets were within 0.38 eV, but 19 missed by over 1 eV, and the worst by 3.9 eV. Sorted afterwards, those with a face that is said to be made neutral by a partly filled plane, or with a warning of a field, did no better than predicting no change, and those with a gap of over 6 eV were about 1.2 eV off. The work and the dipole are unchecked. About a fifth of the library was added after this comparison: most of its magnets, ordered alloys and semimetals, every crystal of over 24 atoms, and those with Pr, Nd or a noble gas.", "properties": {"valence offset": {"bar": "missed, with a mean error in a change of 0.92 eV, against a bar of 0.35 and 1.76 for predicting no change", "least_change_taken_as_resolved": "0.95 eV"}, "conduction offset": {"bar": "missed, with a mean error in a change of 0.70 eV, against a bar of 0.35 and 1.42 for predicting no change", "least_change_taken_as_resolved": "0.95 eV"}}}, "known_limit": "Our DFT code often warns that a k-mesh, which is shifted off Γ, lacks the crystal's symmetry. For 107 bulk crystals with that warning, the HSE06 gaps were within 0.1 eV of VASP's. Its effect on the slabs is untested.", "warnings": ["Nothing tests how far the two crystals would react in time, or whether this interface could be grown. Other faces, endings or oxygen contents can give very different values."], "substrate": {"formula": "Li3As", "space_group": "P6_3/mmc", "lattice_lengths_A": [4.345, 4.345, 7.748], "face": "(0001)", "cells_in_the_ending": 1, "outer_planes_before_relaxing": "Li, LiAs at 1.3 Å, Li at 2.6 Å", "on_the_relaxed_bare_face": "each element's outermost atom lies at a depth of 0.0 Å for Li and 1.1 Å for As", "hse06_gap_eV": 1.08, "r2scan_rvv10_gap_without_spin_orbit_coupling_eV": 0.99, "spin_orbit_coupling_included": true, "bare_ionisation_energy_eV": 3.24, "bare_electron_affinity_eV": 2.16}, "film": {"formula": "SrSe", "space_group": "Fm-3m", "lattice_lengths_A": [6.251, 6.251, 6.251], "face": "(100)", "cells_in_the_ending": 1, "outer_planes_before_relaxing": "SrSe, SrSe at 3.1 Å", "on_the_relaxed_bare_face": "each element's outermost atom lies at a depth of 0.0 Å for Se and 0.1 Å for Sr", "note": "The lattice lengths are the unstrained crystal's, and the bare levels the strained film's.", "hse06_gap_eV": 2.94, "r2scan_rvv10_gap_without_spin_orbit_coupling_eV": 2.6, "spin_orbit_coupling_included": true, "bare_ionisation_energy_eV": 4.92, "bare_electron_affinity_eV": 1.98}, "fit": "5 cells of SrSe(100) on 6 of Li₃As(0001), with [011] along [11-20], in 98.1 Å² and 204 atoms; the film is strained by +2.1% and −1.7% in the plane and +0.2% along its normal", "values": {"valence_offset_eV": -1.6, "conduction_offset_eV": 0.26, "work_of_separation_J_per_m2": 0.47, "shortest_distance_across_A": 2.52, "interface_dipole_eV": 0.08, "alignment": "straddling (type I), with the lower conduction edge in Li₃As and the higher valence edge in Li₃As"}, "standard_errors": {}, "definitions": {"valence_offset_eV": "The film's valence edge less the substrate's.", "conduction_offset_eV": "The film's conduction edge less the substrate's.", "work_of_separation_J_per_m2": "The energy to part the interface into two relaxed slabs, with the film still strained.", "shortest_distance_across_A": "The shortest distance between an atom of the substrate and one of the film.", "interface_dipole_eV": "How far joining raises the film's levels against the substrate's, from where a common vacuum level puts them."}, "search": ["the learned potential PET-MAD, with D3's dispersion, relaxed 32 placings, and has a work of separation of 0.58 J/m² for this one", "Li₃As ends, before relaxing and in one cell of its face, in Li, LiAs at 1.3 Å, Li at 2.6 Å", "SrSe ends, before relaxing and in one cell of its face, in SrSe, SrSe at 3.1 Å"], "other_endings": [], "bonding": "shortest distance across 2.52 Å (Se–Li, the film's atom first); contacts within 1.17 times their covalent radii and 0.7 Å of both atoms' shortest: Se–Li 6.1 per nm² at 2.52–2.81 Å, Sr–Li 3.1 per nm² at 3.14–3.19 Å, Sr–As 2.0 per nm² at 3.54–3.65 Å", "structure": {"cell_A": [[4.345, 0.0, 0.0], [0.0, 22.577, 0.0], [0.0, 0.0, 53.76]], "symbols": "Li Li As Li Li Li As Li Li Li As Li Li Li As Li Li Li As Li Li Li As Li Li Li As Li Li Li As Li Li Li As Li Li Li As Li Li Li As Li Li Li As Li Li Li As Li Li Li As Li Li Li As Li Li Li As Li Li Li As Li Li Li As Li Li Li As Li Li Li As Li Li Li As Li Li Li As Li Li Li As Li Li Li As Li Li Li As Li Li Li As Li Li Li As Li Li Li As Li Li Li As Li Li Li As Li Li Li As Li Li Li As Li Li Li As Li Li Li As Li Li Li As Li Li Li As Li Sr Se Sr Se Sr Se Sr Se Sr Se Sr Se Sr Se Sr Se Sr Se Sr Se Sr Se Sr Se Sr Se Sr Se Sr Se Sr Se Sr Se Sr Se Sr Se Sr Se Sr Se Sr Se Sr Se Sr Se Sr Se Sr Se Sr Se Sr Se Sr Se Sr Se", "substrate_atoms": 144, "positions_from_the_learned_potential_A": [[2.17, 1.25, 7.05], [4.34, 22.58, 8.32], [0.0, 2.51, 8.2], [2.17, 1.25, 9.54], [4.34, 2.51, 10.81], [0.0, 0.0, 12.08], [2.17, 1.25, 12.08], [-0.0, 2.51, 13.37], [2.17, 1.25, 14.67], [0.0, 0.0, 15.96], [-0.0, 2.51, 15.96], [2.17, 1.25, 17.24], [-0.0, 2.51, 18.55], [0.0, 0.0, 19.83], [2.17, 1.25, 19.83], [-0.0, 2.51, 21.12], [2.17, 1.25, 22.42], [0.0, 0.0, 23.71], [-0.0, 2.51, 23.71], [2.18, 1.26, 24.98], [0.02, 2.47, 26.33], [0.1, 0.19, 27.63], [2.21, 1.43, 27.57], [3.59, 3.28, 28.76], [0.0, 5.02, 7.05], [2.17, 3.76, 8.32], [2.17, 6.27, 8.2], [4.34, 5.01, 9.54], [2.17, 6.27, 10.81], [2.17, 3.76, 12.08], [4.34, 5.02, 12.08], [2.17, 6.27, 13.37], [4.34, 5.02, 14.67], [2.17, 3.76, 15.96], [2.17, 6.27, 15.96], [4.34, 5.02, 17.24], [2.17, 6.27, 18.55], [2.17, 3.76, 19.83], [4.34, 5.02, 19.83], [2.17, 6.27, 21.12], [4.34, 5.02, 22.42], [2.17, 3.76, 23.71], [2.17, 6.27, 23.71], [4.33, 5.04, 24.86], [2.09, 6.36, 26.18], [2.14, 3.8, 26.78], [0.07, 5.04, 27.3], [2.39, 5.78, 28.57], [2.17, 8.78, 7.05], [4.34, 7.52, 8.32], [0.0, 10.03, 8.2], [2.17, 8.78, 9.54], [4.34, 10.03, 10.81], [-0.0, 7.53, 12.08], [2.17, 8.78, 12.08], [-0.0, 10.03, 13.37], [2.17, 8.78, 14.67], [-0.0, 7.53, 15.96], [-0.0, 10.03, 15.96], [2.17, 8.78, 17.24], [-0.0, 10.03, 18.55], [-0.0, 7.53, 19.83], [2.17, 8.78, 19.83], [-0.0, 10.03, 21.12], [2.17, 8.78, 22.42], [-0.0, 7.53, 23.71], [-0.0, 10.03, 23.71], [2.15, 8.79, 24.96], [0.04, 10.03, 26.28], [4.24, 7.46, 27.25], [2.02, 8.64, 27.53], [4.02, 9.57, 28.78], [0.0, 12.54, 7.05], [2.17, 11.29, 8.32], [2.17, 13.8, 8.2], [4.34, 12.54, 9.54], [2.17, 13.8, 10.81], [2.17, 11.29, 12.08], [-0.0, 12.54, 12.08], [2.17, 13.8, 13.37], [-0.0, 12.54, 14.67], [2.17, 11.29, 15.96], [2.17, 13.8, 15.96], [-0.0, 12.54, 17.24], [2.17, 13.8, 18.55], [2.17, 11.29, 19.83], [-0.0, 12.54, 19.83], [2.17, 13.8, 21.12], [-0.0, 12.54, 22.42], [2.17, 11.29, 23.71], [2.17, 13.8, 23.71], [0.01, 12.51, 25.01], [2.14, 13.75, 26.29], [2.19, 11.16, 27.48], [0.07, 12.42, 27.62], [2.42, 13.64, 28.79], [2.17, 16.31, 7.05], [4.34, 15.05, 8.32], [0.0, 17.56, 8.2], [2.17, 16.3, 9.54], [4.34, 17.56, 10.81], [-0.0, 15.05, 12.08], [2.17, 16.31, 12.08], [-0.0, 17.56, 13.37], [2.17, 16.31, 14.67], [-0.0, 15.05, 15.96], [-0.0, 17.56, 15.96], [2.17, 16.31, 17.24], [-0.0, 17.56, 18.55], [-0.0, 15.05, 19.83], [2.17, 16.31, 19.83], [-0.0, 17.56, 21.12], [2.17, 16.31, 22.42], [-0.0, 15.05, 23.71], [-0.0, 17.56, 23.71], [2.16, 16.29, 25.02], [0.01, 17.53, 26.31], [4.34, 15.0, 27.56], [2.12, 16.29, 27.66], [4.02, 17.75, 28.82], [0.0, 20.07, 7.05], [2.17, 18.81, 8.32], [2.17, 21.32, 8.2], [4.34, 20.07, 9.54], [2.17, 21.32, 10.81], [2.17, 18.81, 12.08], [4.34, 20.07, 12.08], [2.17, 21.32, 13.37], [4.34, 20.07, 14.67], [2.17, 18.81, 15.96], [2.17, 21.32, 15.96], [4.34, 20.07, 17.24], [2.17, 21.32, 18.55], [2.17, 18.81, 19.83], [4.34, 20.07, 19.83], [2.17, 21.32, 21.12], [4.34, 20.07, 22.42], [2.17, 18.81, 23.71], [2.17, 21.32, 23.71], [0.02, 20.09, 25.04], [2.2, 21.39, 26.33], [2.12, 18.91, 27.61], [0.03, 20.21, 27.7], [2.52, 21.76, 28.81], [3.18, 13.58, 46.62], [1.01, 15.83, 46.71], [1.01, 15.84, 43.59], [3.18, 13.58, 43.56], [3.18, 13.57, 40.46], [1.01, 15.83, 40.46], [1.01, 15.83, 37.33], [3.18, 13.57, 37.33], [3.18, 13.6, 34.25], [1.01, 15.84, 34.23], [1.07, 15.86, 31.1], [3.14, 13.65, 31.2], [3.18, 9.06, 46.62], [1.01, 11.32, 46.71], [1.01, 11.32, 43.59], [3.18, 9.06, 43.56], [3.18, 9.06, 40.46], [1.01, 11.32, 40.46], [1.01, 11.32, 37.33], [3.18, 9.06, 37.33], [3.18, 9.1, 34.23], [1.0, 11.34, 34.22], [0.98, 11.46, 31.1], [3.23, 9.18, 31.17], [3.18, 4.55, 46.62], [1.01, 6.8, 46.71], [1.01, 6.8, 43.59], [3.18, 4.55, 43.56], [3.18, 4.54, 40.46], [1.01, 6.8, 40.46], [1.01, 6.8, 37.33], [3.18, 4.54, 37.33], [3.17, 4.53, 34.15], [1.0, 6.8, 34.15], [0.94, 6.94, 31.08], [3.09, 4.55, 30.96], [3.18, 0.03, 46.62], [1.01, 2.29, 46.71], [1.01, 2.29, 43.59], [3.18, 0.03, 43.56], [3.18, 0.03, 40.46], [1.01, 2.28, 40.46], [1.01, 2.28, 37.33], [3.18, 0.03, 37.33], [3.18, 22.57, 34.22], [1.0, 2.28, 34.13], [1.13, 2.11, 31.0], [3.19, 22.48, 31.15], [3.18, 18.09, 46.62], [1.01, 20.35, 46.71], [1.01, 20.35, 43.59], [3.18, 18.09, 43.56], [3.18, 18.09, 40.46], [1.01, 20.35, 40.46], [1.01, 20.35, 37.33], [3.18, 18.09, 37.33], [3.18, 18.08, 34.25], [1.01, 20.33, 34.22], [0.93, 20.23, 31.09], [3.21, 18.05, 31.19]], "relaxed_positions_A": [[2.17, 1.25, 7.05], [4.34, 22.58, 8.32], [0.0, 2.51, 8.2], [2.17, 1.25, 9.54], [4.34, 2.51, 10.81], [0.0, 0.0, 12.08], [2.17, 1.25, 12.08], [0.0, 2.51, 13.37], [2.17, 1.25, 14.67], [0.0, 0.0, 15.96], [0.0, 2.51, 15.96], [2.17, 1.25, 17.24], [0.0, 2.51, 18.55], [0.0, 0.0, 19.83], [2.17, 1.25, 19.83], [0.0, 2.51, 21.12], [2.17, 1.25, 22.42], [0.0, 0.0, 23.71], [0.0, 2.51, 23.71], [2.18, 1.26, 24.98], [0.02, 2.47, 26.33], [0.11, 0.19, 27.65], [2.22, 1.43, 27.58], [3.59, 3.27, 28.78], [0.0, 5.02, 7.05], [2.17, 3.76, 8.32], [2.17, 6.27, 8.2], [4.34, 5.01, 9.54], [2.17, 6.27, 10.81], [2.17, 3.76, 12.08], [4.34, 5.02, 12.08], [2.17, 6.27, 13.37], [4.34, 5.02, 14.67], [2.17, 3.76, 15.96], [2.17, 6.27, 15.96], [4.34, 5.02, 17.24], [2.17, 6.27, 18.55], [2.17, 3.76, 19.83], [4.34, 5.02, 19.83], [2.17, 6.27, 21.12], [4.34, 5.02, 22.42], [2.17, 3.76, 23.71], [2.17, 6.27, 23.71], [4.33, 5.04, 24.86], [2.08, 6.37, 26.18], [2.15, 3.81, 26.77], [0.06, 5.04, 27.3], [2.37, 5.78, 28.59], [2.17, 8.78, 7.05], [4.34, 7.52, 8.32], [0.0, 10.03, 8.2], [2.17, 8.78, 9.54], [4.34, 10.03, 10.81], [0.0, 7.53, 12.08], [2.17, 8.78, 12.08], [0.0, 10.03, 13.37], [2.17, 8.78, 14.67], [0.0, 7.53, 15.96], [0.0, 10.03, 15.96], [2.17, 8.78, 17.24], [0.0, 10.03, 18.55], [0.0, 7.53, 19.83], [2.17, 8.78, 19.83], [0.0, 10.03, 21.12], [2.17, 8.78, 22.42], [0.0, 7.53, 23.71], [0.0, 10.03, 23.71], [2.15, 8.8, 24.96], [0.04, 10.03, 26.29], [4.24, 7.45, 27.28], [2.02, 8.64, 27.55], [4.03, 9.57, 28.81], [0.0, 12.54, 7.05], [2.17, 11.29, 8.32], [2.17, 13.8, 8.2], [4.34, 12.54, 9.54], [2.17, 13.8, 10.81], [2.17, 11.29, 12.08], [0.0, 12.54, 12.08], [2.17, 13.8, 13.37], [0.0, 12.54, 14.67], [2.17, 11.29, 15.96], [2.17, 13.8, 15.96], [0.0, 12.54, 17.24], [2.17, 13.8, 18.55], [2.17, 11.29, 19.83], [0.0, 12.54, 19.83], [2.17, 13.8, 21.12], [0.0, 12.54, 22.42], [2.17, 11.29, 23.71], [2.17, 13.8, 23.71], [0.01, 12.51, 25.01], [2.14, 13.74, 26.31], [2.19, 11.16, 27.52], [0.07, 12.42, 27.65], [2.42, 13.65, 28.83], [2.17, 16.31, 7.05], [4.34, 15.05, 8.32], [0.0, 17.56, 8.2], [2.17, 16.3, 9.54], [4.34, 17.56, 10.81], [0.0, 15.05, 12.08], [2.17, 16.31, 12.08], [0.0, 17.56, 13.37], [2.17, 16.31, 14.67], [0.0, 15.05, 15.96], [0.0, 17.56, 15.96], [2.17, 16.31, 17.24], [0.0, 17.56, 18.55], [0.0, 15.05, 19.83], [2.17, 16.31, 19.83], [0.0, 17.56, 21.12], [2.17, 16.31, 22.42], [0.0, 15.05, 23.71], [0.0, 17.56, 23.71], [2.16, 16.28, 25.02], [0.01, 17.53, 26.33], [4.34, 15.01, 27.58], [2.11, 16.3, 27.68], [4.03, 17.75, 28.85], [0.0, 20.07, 7.05], [2.17, 18.81, 8.32], [2.17, 21.32, 8.2], [4.34, 20.07, 9.54], [2.17, 21.32, 10.81], [2.17, 18.81, 12.08], [4.34, 20.07, 12.08], [2.17, 21.32, 13.37], [4.34, 20.07, 14.67], [2.17, 18.81, 15.96], [2.17, 21.32, 15.96], [4.34, 20.07, 17.24], [2.17, 21.32, 18.55], [2.17, 18.81, 19.83], [4.34, 20.07, 19.83], [2.17, 21.32, 21.12], [4.34, 20.07, 22.42], [2.17, 18.81, 23.71], [2.17, 21.32, 23.71], [0.02, 20.09, 25.04], [2.2, 21.39, 26.34], [2.13, 18.91, 27.63], [0.04, 20.21, 27.72], [2.53, 21.77, 28.85], [3.18, 13.58, 46.67], [1.01, 15.84, 46.75], [1.01, 15.84, 43.64], [3.18, 13.58, 43.61], [3.18, 13.58, 40.51], [1.01, 15.83, 40.51], [1.01, 15.83, 37.37], [3.18, 13.58, 37.37], [3.18, 13.6, 34.3], [1.01, 15.84, 34.28], [1.07, 15.84, 31.15], [3.15, 13.64, 31.25], [3.18, 9.06, 46.67], [1.01, 11.32, 46.75], [1.01, 11.32, 43.64], [3.18, 9.06, 43.61], [3.18, 9.06, 40.51], [1.01, 11.32, 40.51], [1.01, 11.32, 37.37], [3.18, 9.06, 37.37], [3.18, 9.1, 34.27], [1.01, 11.34, 34.27], [0.99, 11.45, 31.15], [3.23, 9.18, 31.22], [3.18, 4.55, 46.67], [1.01, 6.81, 46.75], [1.01, 6.81, 43.64], [3.18, 4.55, 43.61], [3.18, 4.54, 40.51], [1.01, 6.8, 40.51], [1.01, 6.8, 37.37], [3.18, 4.54, 37.37], [3.17, 4.53, 34.19], [1.0, 6.8, 34.21], [0.94, 6.93, 31.13], [3.09, 4.55, 31.0], [3.18, 0.03, 46.67], [1.01, 2.29, 46.75], [1.01, 2.29, 43.64], [3.18, 0.03, 43.61], [3.18, 0.03, 40.51], [1.01, 2.29, 40.51], [1.01, 2.29, 37.37], [3.18, 0.03, 37.37], [3.18, 22.57, 34.27], [1.0, 2.27, 34.19], [1.12, 2.11, 31.06], [3.19, 22.48, 31.2], [3.18, 18.09, 46.67], [1.01, 20.35, 46.75], [1.01, 20.35, 43.64], [3.18, 18.09, 43.61], [3.18, 18.09, 40.51], [1.01, 20.35, 40.51], [1.01, 20.35, 37.37], [3.18, 18.09, 37.37], [3.18, 18.08, 34.29], [1.01, 20.33, 34.27], [0.93, 20.23, 31.14], [3.21, 18.04, 31.23]], "largest_force_eV_per_A": 0.024}, "run_times": ["structure search with the learned potential PET-MAD and D3 (204 atoms): 344 s on 16 vCPUs (AMD EPYC).", "r²SCAN+rVV10 potentials and edges of a bulk crystal in our DFT code, 2 runs (2 to 8 atoms): 4 to 7 s each on 16 vCPUs (AMD EPYC, Intel Xeon).", "HSE06 band edges of a bulk crystal in our DFT code, 2 runs (2 to 8 atoms): 6 s each on 16 vCPUs (AMD EPYC).", "r²SCAN+rVV10 relaxation of a slab in our DFT code, 3 runs (60 to 204 atoms): 70 to 618 s each on 16 vCPUs (Intel Xeon).", "r²SCAN+rVV10 single point of a slab in our DFT code, 3 runs (60 to 204 atoms): 72 to 402 s each on 16 vCPUs (Intel Xeon)."]}